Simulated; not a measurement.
{"property": "segregation of a dopant, solute or vacancy to a planar fault", "host": "RuAl", "host_structure": "B2", "fault": "antiphase boundary on (1 1 0), with a shift of 1/2[1 -1 1]", "guest": "Al on a site of Ru", "series": ["Guests on sites of Ru at the antiphase boundary on (1 1 0), with a shift of 1/2[1 -1 1] in B2 RuAl"], "definition": "A segregation energy is that of the cell with the guest at a site, less that with it at the reference, 11.6 Å from the fault's middle. A negative one means that the fault binds the guest. As the clean fault relaxed, its two sides moved 0.6 Å sideways from the ideal structure's.", "method": "r²SCAN, with plane waves and PAW, in a fixed periodic cell of 132 sites, in which the faults lie 23 Å apart and the guest 8.4 Å from its images. The learned potential PET-MAD, which knows no charge, relaxed 15 starts, with the guest or its neighbours pushed off each site. r²SCAN relaxed every atom, from each ideal site, keeping each start's symmetry. The plane waves faded out smoothly about a cutoff of 450 eV, with Gaussian smearing of 0.2 eV, and energies are taken to zero width. It was relaxed on 3×3×1 k-points, and its energy is on 9×8×2. The DFT code's search for lower electronic states ran on each final structure, on the coarser mesh, and included magnetic ones. PBEsol and RPBE repeated the main sites as single points on r²SCAN's structures, at 360 and 360 eV. The structures were scaled by 0.998 for PBEsol and 1.013 for RPBE, which brings the pure host to that functional's own volume. There is no spin–orbit coupling, and no vibration or temperature. Neighbours are listed out to 3.15 Å, or to 1.22 times the nearest one's distance if that is more.", "known_errors": "These segregation energies haven't been checked against measurements. Wider or longer cells, or denser k-meshes, moved the energies of ten substitutional solutes in nonmagnetic elemental metals by 0.005 eV (5%) on average, and at most by 0.02. Larger cells weren't tried in compounds. A search with three times the starts and no symmetry changed one of 13 cases drawn at random, none of them an interstitial, by over 0.01 eV. That was Ni in TiN, by 0.06, which can leave its site in several directions. A metal's expansion is an estimate, corrected by the finer mesh's stress and a guessed stiffness, and can differ by 0.05 Å from its relaxed structure's.", "doubts": ["Some of these results are doubtful; see the notes after them."], "segregation_energy_on_the_site_nearest_the_fault's_middle_eV": {"PBEsol": 0.008, "RPBE": 0.015}, "lowest_site_near_the_fault": {"height_ang": -5.28, "segregation_energy_eV": {"r2SCAN": -0.014, "PBEsol": -0.025, "RPBE": -0.018}}, "sites": [{"height_ang": -0.97, "segregation_energy_eV": {"PBEsol": 0.008, "RPBE": 0.015}, "r2SCAN": {"without_the_guest": {"neighbours_ang": "2 Al at 2.578, 2 Al at 2.598, 2 Ru at 2.627, 2 Al at 2.670, 1 Al at 2.761, 2 Ru at 2.983, 1 Ru at 3.026, 1 Ru at 3.058"}, "neighbours_ang": "2 Ru at 2.617, 2 Al at 2.644, 2 Al at 2.731, 2 Al at 2.743, 1 Ru at 2.832, 1 Al at 2.915, 1 Ru at 2.938, 1 Ru at 2.981, 1 Ru at 2.991", "move_off_the_site_ang": 0.09, "bader_charge_e": 1.32, "segregation_on_the_coarser_mesh_eV": 0.146}}, {"height_ang": -3.16, "segregation_energy_eV": {"r2SCAN": 0.347, "PBEsol": 0.295, "RPBE": 0.302}, "r2SCAN": {"without_the_guest": {"neighbours_ang": "2 Al at 2.525, 4 Al at 2.583, 2 Al at 2.588, 3 Ru at 2.983, 1 Ru at 2.998, 1 Ru at 3.026, 1 Ru at 3.058"}, "neighbours_ang": "4 Al at 2.698, 4 Al at 2.710, 1 Ru at 2.835, 1 Ru at 2.847, 2 Ru at 2.873, 1 Ru at 3.001, 1 Ru at 3.018", "move_off_the_site_ang": 0.07, "segregation_on_the_coarser_mesh_eV": 0.385}}, {"height_ang": -5.28, "segregation_energy_eV": {"r2SCAN": -0.014, "PBEsol": -0.025, "RPBE": -0.018}, "r2SCAN": {"without_the_guest": {"neighbours_ang": "2 Al at 2.574, 4 Al at 2.580, 2 Al at 2.585, 3 Ru at 2.982, 2 Ru at 2.986, 1 Ru at 2.998"}, "neighbours_ang": "4 Al at 2.715, 2 Al at 2.721, 2 Al at 2.726, 1 Ru at 2.861, 1 Ru at 2.867, 2 Ru at 2.878, 1 Ru at 2.885, 1 Ru at 2.890", "move_off_the_site_ang": 0.01, "segregation_on_the_coarser_mesh_eV": -0.013}}, {"height_ang": -9.5, "segregation_energy_eV": {"r2SCAN": -0.032}, "r2SCAN": {"without_the_guest": {"neighbours_ang": "8 Al at 2.584, 5 Ru at 2.982, 1 Ru at 2.985"}, "neighbours_ang": "2 Al at 2.714, 4 Al at 2.720, 2 Al at 2.724, 1 Ru at 2.859, 1 Ru at 2.864, 1 Ru at 2.877, 2 Ru at 2.886, 1 Ru at 2.891", "move_off_the_site_ang": 0.0, "segregation_on_the_coarser_mesh_eV": -0.045}}, {"height_ang": -11.61, "role": "the reference", "stands_at_eV": 0.0, "r2SCAN": {"without_the_guest": {"neighbours_ang": "8 Al at 2.583, 6 Ru at 2.983"}, "neighbours_ang": "4 Al at 2.715, 4 Al at 2.721, 2 Ru at 2.865, 2 Ru at 2.882, 2 Ru at 2.892", "move_off_the_site_ang": 0.0, "bader_charge_e": 0.81}}], "relaxation_volume_at_the_reference_from_the_cell's_pressure_r2SCAN_ang3": 2.9, "clean_fault_r2SCAN": {"energy_mJ_per_m2": 610, "expansion_along_the_normal_ang": 0.17, "volume_for_each_site_ang3": 13.37}, "perfect_crystal_r2SCAN": {"space_group": "Pm-3m (221)", "unstrained_cell_to_which_the_indices_refer": {"a_ang": 2.983, "b_ang": 2.983, "c_ang": 2.983, "alpha": 90.0, "beta": 90.0, "gamma": 90.0}, "bulk_modulus_at_fixed_shape_and_sites_GPa": 220}, "structures_r2SCAN": {"about": "The atoms are those nearest the guest, in Å from it, with z along the fault's normal.", "cell_ang": [[0.0, 8.438, 0.0], [-8.95, 0.0, 0.0], [-1.492, 0.559, 23.374]], "at_a_height_of_-0.97_ang": ["Al 0.000 0.000 0.000", "Ru 1.494 0.418 2.107", "Ru -1.500 0.415 2.104", "Al -1.551 2.140 -0.059", "Al 1.556 2.139 -0.059", "Al -1.572 -2.231 -0.076", "Al 1.579 -2.228 -0.078", "Al 1.560 -0.080 -2.255", "Al -1.556 -0.079 -2.257", "Ru 0.002 1.967 -2.038", "Al -0.002 -1.683 2.381", "Ru 0.001 -2.125 -2.028", "Ru -2.981 -0.063 0.004", "Ru 2.990 -0.061 0.007", "Al -0.004 2.514 2.301", "Al 2.978 -1.687 2.323", "Al -2.984 -1.686 2.322", "Ru 0.004 4.167 0.069", "Ru -2.985 2.024 -2.136", "Ru 2.987 2.025 -2.136", "Ru 0.003 -0.080 -4.254", "Ru -2.986 -2.196 -2.146", "Ru 2.989 -2.197 -2.146", "Al -0.005 0.448 4.343", "Al 2.984 2.541 2.314", "Al -2.988 2.539 2.314", "Ru 1.482 -3.769 2.168", "Ru -1.488 -3.768 2.170"], "at_the_reference": ["Al 0.000 0.000 0.000", "Al -1.564 2.218 -0.001", "Al 1.564 -2.218 0.001", "Al -1.564 -2.219 0.001", "Al 1.564 2.219 -0.001", "Al -1.564 -0.004 2.226", "Al 1.564 0.004 -2.226", "Al -1.566 0.003 -2.226", "Al 1.566 -0.003 2.226", "Ru 2.865 0.000 0.000", "Ru -2.865 0.000 0.000", "Ru -0.002 -2.036 -2.040", "Ru 0.002 2.036 2.040", "Ru -0.002 2.046 -2.044", "Ru 0.002 -2.046 2.044", "Ru 0.000 -4.219 0.000", "Ru -2.984 2.106 2.113", "Ru 2.984 -2.106 -2.113", "Ru 2.989 2.104 2.113", "Ru -2.989 -2.104 -2.113", "Ru -2.985 -2.114 2.114", "Ru 2.985 2.114 -2.114", "Ru -2.989 2.113 -2.113", "Ru 2.989 -2.113 2.113", "Ru -0.002 0.004 -4.229", "Ru 0.002 -0.004 4.229"]}, "notes_on_the_results": {"doubts": ["The two farthest sites differ by 0.032 eV, or 9% of the largest energy near the fault, so the reference is that uncertain."]}, "run_times": ["r²SCAN relaxation of the perfect crystal, in the DFT code (2 atoms): 15 s on 8 vCPUs (AMD EPYC).", "a search of a boundary's structures on the learned potential PET-MAD (22 atoms): 35 s on 16 vCPUs (Intel Xeon).", "r²SCAN relaxation of a fault, with single points of it and of the perfect crystal, in the DFT code (22 atoms): 581 s on 16 vCPUs (AMD EPYC).", "a search of a guest's sites and forms on the learned potential PET-MAD (132 atoms): 34 s on 16 vCPUs (Intel Xeon).", "r²SCAN runs of the wide cell without a guest, in the DFT code, 2 runs (132 atoms): 286 to 456 s each on 16 vCPUs (AMD EPYC).", "r²SCAN relaxation and single point of a guest at one site, in the DFT code, 5 runs (132 atoms): 946 to 1,385 s each on 16 vCPUs (AMD EPYC).", "PBEsol search for the perfect crystal's volume, in the DFT code (2 atoms): 6 s on 8 vCPUs (AMD EPYC).", "PBEsol single points on r²SCAN's structures, in the DFT code, 4 runs (132 atoms): 358 to 662 s each on 16 vCPUs (AMD EPYC).", "RPBE search for the perfect crystal's volume, in the DFT code (2 atoms): 9 s on 8 vCPUs (AMD EPYC).", "RPBE single points on r²SCAN's structures, in the DFT code, 4 runs (132 atoms): 435 to 636 s each on 16 vCPUs (AMD EPYC)."]}